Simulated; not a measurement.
{"formula": "Sr2Ag5Al5", "space_group": "Amm2", "property": "Bader charges", "method": {"name": "r²SCAN, with Bader's analysis of the density", "program": "our DFT code", "known_error": "In our tests on over 100 crystals, our DFT code's and VASP's mean charges of an element differed by 0.01 e in the median, and by about 0.3 e at most, in perchlorates, where our DFT code's match a calculation with all the electrons."}, "notes": ["Sites are numbered by element in the order of the structure's list, and are given only where an element's atoms differ by 0.05 e or more.", "A Bader charge is not an oxidation state: in a salt it's usually smaller, and in an alloy it also counts how the atoms share the space.", "Our own script averages the atoms' charges, and gives any maximum of the density on a bond between two like atoms of a non-metal or metalloid to those atoms.", "Electrons between the atoms, as in an electride, count as an atom's unless the density has a maximum there."], "caution": "The crystal's structure or ground state is in some doubt; see the notes after the results.", "values": {"mean_charges_e": {"Sr": 1.4, "Ag": -1.35, "Al": 0.79}, "charges_of_unlike_sites_e": {"Ag1": -1.28, "Ag2": -1.27, "Ag3": -1.47, "Al1": 0.23, "Al2": 0.93}, "mean_basin_volumes_Å3": {"Sr": 21.0, "Ag": 28.2, "Al": 14.2}}, "structure": {"cell": {"a": 5.433, "b": 10.657, "c": 8.776}, "sites": [["Sr", "2a", 0, 0, 0], ["Sr", "2b", 0.5, 0, 0.3621], ["Ag", "2a", 0, 0, 0.6185], ["Ag", "4d", 0, 0.1949, 0.3954], ["Ag", "4e", 0.5, 0.1863, 0.9434], ["Al", "2b", 0.5, 0, 0.7494], ["Al", "8f", 0.2503, 0.2132, 0.6676]], "relaxed_in": "r²SCAN", "starting_structure": "a guess, made by putting other elements into another crystal's structure, and relaxing or resizing it with learned potentials"}, "ground_state": {"method": "r²SCAN", "program": "our DFT code", "energy_above_hull_meV_per_atom": 0, "magnetic_order": "none"}, "notes_on_the_results": {"notes": ["The remaining notes are on the crystal's structure and ground state.", "Learned potentials relaxed some other structures of this formula and put them higher, and DFT didn't calculate them, so one may still be lower."]}, "run_times": {"this_property": ["Our DFT code, r²SCAN single point with Bader charges (12 atoms, 360 k-points): 23 s on 16 vCPUs (AMD EPYC)."]}}